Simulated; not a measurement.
{"formula": "La11Y5O24", "space_group": "C2", "property": "effective masses", "method": {"name": "r²SCAN without spin–orbit coupling or phonons, as the bare bands' conductivity masses, averaged over each edge's carriers at 300 K", "program": "The DFT code and BoltzTraP2 26.3.1", "known_error": "In our tests against HSE06 with spin–orbit coupling, r²SCAN's mean masses were 8% off for the electrons of 12 semiconductors and 13% off for the holes of nine, which were mostly too light."}, "notes": ["A carrier's mass is the harmonic mean over directions.", "The distance to the next band is the least at one k-point, among the states within 0.1 eV of the edge.", "A density-of-states mass gives the effective density of states at 300 K, and can lie under the conductivity mass where a band isn't parabolic.", "Coordinates of k are in the reciprocal axes of the conventional cell.", "The remaining notes are on the crystal's structure and ground state.", "The gap in r²SCAN is typically 20 to 30% too narrow, by our tests."], "structure": {"cell": {"a": 15.718, "b": 11.13, "c": 11.132, "beta": 134.73}, "sites": [["La", "2a", 0, 0, 0], ["La", "2a", 0, 0.4984, 0], ["La", "2b", 0, 0.937, 0.5], ["La", "4c", 0.2164, 0.4661, 0.4687], ["La", "4c", 0.22, 0.9683, 0.9707], ["La", "4c", 0.2474, 0.7151, 0.7157], ["La", "4c", 0.2494, 0.2198, 0.779], ["Y", "2b", 0, 0.4321, 0.5], ["Y", "4c", 0.0005, 0.2191, 0.7487], ["Y", "4c", 0.0018, 0.7154, 0.7498], ["O", "4c", 0.0895, 0.5838, 0.4798], ["O", "4c", 0.0953, 0.8442, 0.9792], ["O", "4c", 0.0965, 0.0921, 0.7115], ["O", "4c", 0.0962, 0.3439, 0.2123], ["O", "4c", 0.1237, 0.3587, 0.7713], ["O", "4c", 0.1267, 0.0831, 0.2828], ["O", "4c", 0.1263, 0.8492, 0.4712], ["O", "4c", 0.1269, 0.5836, 0.974], ["O", "4c", 0.1284, 0.3151, 0.5094], ["O", "4c", 0.1344, 0.1244, 0.0101], ["O", "4c", 0.1348, 0.6225, 0.2612], ["O", "4c", 0.1353, 0.8141, 0.7584]], "relaxed_in": "r²SCAN", "starting_structure": "a guess, made by putting other elements into another crystal's structure, and relaxing or resizing it with learned potentials"}, "values": {"electron_mass_mₑ": 0.69, "electron_masses_by_direction_mₑ": {"at 21° from [101]": 0.7, "across that direction": 0.68}, "electron_density_of_states_mass_mₑ": 0.66, "effective_density_of_conduction_states_at_300_K_per_cm3": 1.4e+19, "conduction_bottom_at": "Γ", "distance_to_the_next_conduction_band_eV": 0.68, "hole_mass_mₑ": 2.3, "hole_masses_by_direction_mₑ": {"at 17° from the normal to the bc plane": 1.9, "along b": 2.4, "at 17° from c": 2.7}, "hole_density_of_states_mass_mₑ": 1.9, "effective_density_of_valence_states_at_300_K_per_cm3": 6.3e+19, "valence_top_at": "zone-boundary point k = (1, 0, 0)", "distance_to_the_next_valence_band_eV": 0.07}, "ground_state": {"method": "r²SCAN", "program": "dft", "energy_above_hull_meV_per_atom": 26, "magnetic_order": "none"}, "run_times": {"this_property": ["r²SCAN single point with band energies, 5 runs (40 atoms, 16 k-points): from 34 s (bands at 23 k-points) to 4.4 min (bands at 320 k-points) on 16 vCPUs, summing to 16 min.", "BoltzTraP2, band interpolation and Boltzmann transport (40 atoms, 15 bands, 363 irreducible k-points): 5 s on 4 vCPUs (AMD EPYC).", "Together these used 4.2 vCPU-hours."]}}